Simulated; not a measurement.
{"material": "C2/c Bi₂Se₃O₁₀(11-1) on F-43m ZnTe(110)", "family": "junctions of semiconductors and insulators", "design": {"substrate": "ZnTe", "film": "Bi2Se3O10", "fit": 1}, "method": "One abrupt interface between two stoichiometric slabs in vacuum, at 0 K, with the film strained to the substrate. Indices are on the axes of each space group's standard setting. Each crystal was relaxed beforehand in r²SCAN+rVV10 in VASP. The learned potential PET-MAD ranked its faces and endings, and with D3 chose the arrangement, and but for magnetic metals and some other magnets set the film's thinning and inner displacements and each slab's far face, which DFT holds as they are. r²SCAN+rVV10 in our DFT code (PAW, 480 eV, dipole correction) relaxed up to 6 Å on each side of the interface, and the same atoms of each slab alone, for up to three pairs of endings. The values are those of the pair with the highest work of separation less the cost of its two cuts, which is the potential's less what the bare slabs gain in DFT. Band edges are those of the unstrained bulk crystals in HSE06, plus any spin–orbit shift, lined up by the atoms' potentials in each slab's middle, and followed to the interface along any field there. The spin–orbit shifts of Bi₂Se₃O₁₀ are HSE06's own, on that build. They're how far the whole zone's edges move, against the mean potential, when the coupling is turned on. The spin–orbit shifts of ZnTe are from r²SCAN in VASP.", "check_against_measurements": {"summary": "The valence offsets were compared with published measurements on 103 pairs, whatever face was measured, and the conduction offsets on 40, many of them derived from measured gaps. They were 0.91 and 0.93 eV off (root mean square). Half of the valence offsets were within 0.38 eV, but 19 missed by over 1 eV, and the worst by 3.9 eV. Sorted afterwards, those with a face that is said to be made neutral by a partly filled plane, or with a warning of a field, did no better than predicting no change, and those with a gap of over 6 eV were about 1.2 eV off. The work and the dipole are unchecked. About a fifth of the library was added after this comparison: most of its magnets, ordered alloys and semimetals, every crystal of over 24 atoms, and those with Pr, Nd or a noble gas.", "properties": {"valence offset": {"bar": "missed, with a mean error in a change of 0.92 eV, against a bar of 0.35 and 1.76 for predicting no change", "least_change_taken_as_resolved": "0.95 eV"}, "conduction offset": {"bar": "missed, with a mean error in a change of 0.70 eV, against a bar of 0.35 and 1.42 for predicting no change", "least_change_taken_as_resolved": "0.95 eV"}}}, "known_limit": "Our DFT code often warns that a k-mesh, which is shifted off Γ, lacks the crystal's symmetry. For 107 bulk crystals with that warning, the HSE06 gaps were within 0.1 eV of VASP's. Its effect on the slabs is untested.", "warnings": ["Only those faces of Bi₂Se₃O₁₀ that have small cells were tried, so it may have one of lower energy.", "Nothing tests how far the two crystals would react in time, or whether this interface could be grown. Other faces, endings or oxygen contents can give very different values."], "caution": "Some of these results are doubtful; see the notes after them.", "substrate": {"formula": "ZnTe", "space_group": "F-43m", "lattice_lengths_A": [6.085, 6.085, 6.085], "face": "(110)", "cells_in_the_ending": 1, "outer_planes_before_relaxing": "ZnTe, ZnTe at 2.2 Å", "on_the_relaxed_bare_face": "each element's outermost atom lies at a depth of 0.0 Å for Te and 0.7 Å for Zn", "hse06_gap_eV": 2.03, "r2scan_rvv10_gap_without_spin_orbit_coupling_eV": 1.83, "spin_orbit_coupling_included": true, "bare_ionisation_energy_eV": 5.37, "bare_electron_affinity_eV": 3.34}, "film": {"formula": "Bi2Se3O10", "space_group": "C2/c", "lattice_lengths_A": [15.754, 7.417, 8.029], "face": "(11-1)", "cells_in_the_ending": 1, "outer_planes_before_relaxing": "O, BiSeO at 1.4 Å, SeO₃ at 2.0 Å, O₃ at 2.4 Å", "on_the_relaxed_bare_face": "each element's outermost atom lies at a depth of 0.0 Å for O, 1.3 Å for Se and 1.5 Å for Bi", "note": "The lattice lengths are the unstrained crystal's, and the bare levels the strained film's.", "hse06_gap_eV": 4.45, "r2scan_rvv10_gap_without_spin_orbit_coupling_eV": 3.95, "spin_orbit_coupling_included": true, "bare_ionisation_energy_eV": 7.99, "bare_electron_affinity_eV": 3.55}, "fit": "2 cells of Bi₂Se₃O₁₀(11-1) on 6 of ZnTe(110), with [1-10] along [1-10], in 157.1 Å² and 348 atoms; the film is strained by +2.4% and −3.8% in the plane and +1.5% along its normal", "values": {"valence_offset_eV": -2.76, "conduction_offset_eV": -0.35, "work_of_separation_J_per_m2": 0.29, "shortest_distance_across_A": 2.03, "interface_dipole_eV": null, "alignment": "staggered (type II), with the lower conduction edge in Bi₂Se₃O₁₀ and the higher valence edge in ZnTe"}, "standard_errors": {"work_of_separation_J_per_m2": 0.01, "valence_offset_eV": 0.2, "conduction_offset_eV": 0.2, "interface_dipole_eV": null, "shortest_distance_across_A": 0.02}, "definitions": {"valence_offset_eV": "The film's valence edge less the substrate's.", "conduction_offset_eV": "The film's conduction edge less the substrate's.", "work_of_separation_J_per_m2": "The energy to part the interface into two relaxed slabs, with the film still strained.", "shortest_distance_across_A": "The shortest distance between an atom of the substrate and one of the film.", "interface_dipole_eV": "How far joining raises the film's levels against the substrate's, from where a common vacuum level puts them.", "standard_errors": "Rough allowances for tied endings, a field in a slab, charge in r²SCAN's bands or a semimetal's gap on the k-mesh. They aren't statistical, and leave out the method's own error."}, "search": ["the learned potential PET-MAD, with D3's dispersion, relaxed 32 placings of 2 pairs of endings, and has a work of separation of 0.35 J/m² for this one", "ZnTe ends, before relaxing and in one cell of its face, in ZnTe, ZnTe at 2.2 Å", "Bi₂Se₃O₁₀ ends, before relaxing and in one cell of its face, in O, BiSeO at 1.4 Å, SeO₃ at 2.0 Å, O₃ at 2.4 Å"], "other_endings": null, "bonding": "shortest distance across 2.03 Å (O–Zn, the film's atom first); contacts within 1.17 times their covalent radii and 0.7 Å of both atoms' shortest: O–Zn 1.9 per nm² at 2.03–2.13 Å, Bi–Te 0.6 per nm² at 3.27 Å", "structure": {"cell_A": [[-8.606, 0.0, 0.0], [-4.303, -18.256, 0.0], [0.0, 0.0, 56.0]], "symbols": "Zn Te Zn Te Zn Te Zn Te Zn Te Zn Te Zn Te Zn Te Zn Te Zn Te Zn Te Zn Te Zn Te Zn Te Zn Te Zn Te Zn Te Zn Te Zn Te Zn Te Zn Te Zn Te Zn Te Zn Te Zn Te Zn Te Zn Te Zn Te Zn Te Zn Te Zn Te Zn Te Zn Te Zn Te Zn Te Zn Te Zn Te Zn Te Zn Te Zn Te Zn Te Zn Te Zn Te Zn Te Zn Te Zn Te Zn Te Zn Te Zn Te Zn Te Zn Te Zn Te Zn Te Zn Te O O Bi Se O O O Se O O O Bi O Se O O Se O Bi O O O Se O O O O Se Bi O O Bi Se O O O O Se O O O Bi O Se O O Se O Bi O O O Se O O O O Se Bi O O Bi Se O O O O Se O O O Bi O Se O O Se O Bi O O O Se O O O O Se Bi O O Bi Se O O O O Se O O O Bi O Se O O Se O Bi O O O Se O O O Se Bi O O O O Bi Se O O O Se O O O Bi O Se O O Se O Bi O O O Se O O O O Se Bi O O Bi Se O O O O Se O O O Bi O Se O O Se O Bi O O O Se O O O O Se Bi O O Bi Se O O O O Se O O O Bi O Se O O Se O Bi O O O Se O O O O Se Bi O O Bi Se O O O O Se O O O Bi O Se O O Se O Bi O O O Se O O O Se Bi O O", "substrate_atoms": 108, "positions_from_the_learned_potential_A": [[-8.61, -12.64, 7.73], [-6.46, -7.77, 7.0], [-6.46, -9.11, 9.26], [-8.61, -10.64, 9.36], [-8.61, -6.1, 11.51], [-6.45, -7.62, 11.47], [-6.45, -9.13, 13.63], [-8.61, -10.65, 13.63], [-8.61, -12.17, 15.79], [-6.45, -7.61, 15.79], [-6.45, -9.13, 17.94], [-8.61, -10.65, 17.94], [-8.6, -12.26, 20.03], [-6.46, -7.55, 20.03], [-6.5, -9.2, 22.09], [-8.65, -10.7, 22.14], [-8.61, -12.6, 23.9], [-6.56, -7.73, 24.19], [-8.61, -6.55, 7.73], [-6.46, -1.69, 7.0], [-6.46, -3.03, 9.26], [-8.61, -4.56, 9.36], [-8.61, -0.01, 11.51], [-6.45, -1.54, 11.47], [-6.45, -3.04, 13.63], [-8.61, -4.56, 13.63], [-8.61, -6.09, 15.79], [-6.45, -1.52, 15.79], [-6.45, -3.04, 17.94], [-8.61, -4.56, 17.94], [-8.62, -6.0, 20.15], [-6.47, -1.52, 20.1], [-6.49, -2.93, 22.36], [-8.64, -4.51, 22.32], [-8.88, -6.47, 24.07], [-6.25, -1.66, 24.61], [-4.31, -12.64, 7.73], [-2.15, -7.77, 7.0], [-2.15, -9.11, 9.26], [-4.31, -10.64, 9.36], [-4.3, -6.1, 11.51], [-2.15, -7.62, 11.47], [-2.15, -9.13, 13.63], [-4.3, -10.65, 13.63], [-4.3, -12.17, 15.79], [-2.15, -7.61, 15.79], [-2.15, -9.13, 17.94], [-4.3, -10.65, 17.94], [-4.32, -12.29, 19.98], [-2.14, -7.57, 20.03], [-2.2, -9.17, 22.11], [-4.34, -10.68, 22.04], [-4.29, -12.57, 23.76], [-2.41, -7.92, 24.32], [-4.31, -6.55, 7.73], [-2.15, -1.69, 7.0], [-2.15, -3.03, 9.26], [-4.31, -4.56, 9.36], [-4.3, -0.01, 11.51], [-2.15, -1.54, 11.47], [-2.15, -3.04, 13.63], [-4.3, -4.56, 13.63], [-4.3, -6.09, 15.79], [-2.15, -1.52, 15.79], [-2.15, -3.04, 17.94], [-4.3, -4.56, 17.94], [-4.28, -6.04, 20.11], [-2.14, -1.52, 20.14], [-2.11, -2.89, 22.48], [-4.28, -4.41, 22.18], [-4.39, -6.53, 23.59], [-2.1, -1.44, 24.72], [-4.31, -0.47, 7.73], [-6.46, -13.86, 7.0], [-6.46, -15.2, 9.26], [-8.61, -16.73, 9.36], [-8.61, -12.18, 11.51], [-6.45, -13.71, 11.47], [-6.45, -15.21, 13.63], [-8.61, -16.73, 13.63], [-4.3, 0.0, 15.79], [-6.45, -13.69, 15.79], [-6.45, -15.21, 17.94], [-8.61, -16.73, 17.94], [-4.3, -0.02, 20.1], [-6.46, -13.78, 20.12], [-6.4, -15.26, 22.37], [-8.58, -16.73, 22.21], [-8.56, -18.21, 24.4], [-6.42, -13.74, 24.56], [-8.61, -0.47, 7.73], [-10.76, -13.86, 7.0], [-10.76, -15.2, 9.26], [-4.31, -16.73, 9.36], [-4.3, -12.18, 11.51], [-10.76, -13.71, 11.47], [-10.76, -15.21, 13.63], [-4.3, -16.73, 13.63], [0.0, 0.0, 15.79], [-10.76, -13.69, 15.79], [-10.76, -15.21, 17.94], [-4.3, -16.73, 17.94], [-4.31, -18.22, 20.17], [-10.76, -13.75, 20.09], [-10.76, -15.26, 22.29], [-4.26, -16.81, 22.42], [-8.4, -0.23, 24.63], [-10.78, -13.82, 24.5], [-5.86, -6.4, 49.0], [-1.88, -4.45, 47.77], [-1.85, -6.78, 47.42], [-6.63, -6.19, 47.61], [-6.14, -4.8, 46.8], [-9.89, -17.61, 46.84], [-8.27, -5.91, 47.78], [-3.29, -4.08, 46.88], [-6.2, -1.97, 46.91], [-6.44, -7.44, 46.53], [-3.44, -5.74, 46.31], [-7.84, -3.26, 46.43], [-8.79, -1.21, 46.24], [-5.3, -0.8, 46.0], [-2.64, -3.18, 45.6], [-9.71, -7.43, 45.51], [-1.2, -0.72, 45.0], [-6.28, -0.44, 44.63], [-4.97, -7.47, 44.71], [-9.52, -5.02, 44.47], [-6.95, -3.23, 44.4], [-4.6, -17.81, 44.13], [-9.55, -6.65, 43.98], [-4.55, -4.51, 44.13], [-0.88, -2.0, 43.85], [-6.79, -5.87, 43.84], [-3.71, -1.45, 43.6], [-6.09, -4.42, 43.58], [-2.36, -3.61, 43.4], [-2.58, -6.76, 43.37], [-5.04, -7.67, 42.36], [-7.49, -1.73, 42.18], [-3.81, -0.91, 42.05], [-6.17, -3.88, 42.03], [-7.39, -17.73, 41.75], [-9.06, -3.29, 41.64], [-5.37, -0.69, 41.55], [-6.59, -7.72, 41.56], [-9.62, -5.76, 41.45], [-3.12, -2.11, 41.16], [-0.2, -0.24, 41.12], [-2.79, -7.08, 41.05], [-3.61, -4.98, 40.92], [-8.69, -4.63, 40.58], [-6.09, -6.96, 40.12], [-7.16, -2.24, 40.03], [-4.56, -4.58, 39.57], [-1.04, -4.23, 39.22], [-1.85, -2.14, 39.09], [-10.9, -18.1, 39.03], [-10.14, -7.1, 38.97], [-3.64, -3.45, 38.7], [-6.66, -1.48, 38.59], [-5.74, -17.65, 38.6], [-4.19, -5.92, 38.5], [-3.71, -0.62, 38.39], [-7.08, -5.33, 38.11], [-7.29, -17.43, 38.09], [-5.76, -7.48, 37.97], [-8.21, -1.54, 37.78], [-1.95, -2.48, 36.85], [-2.25, -5.66, 36.67], [-7.18, -4.84, 36.54], [-9.53, -7.81, 36.52], [-6.45, -3.4, 36.24], [-3.82, -7.22, 36.14], [-8.73, -4.62, 36.04], [-3.5, -2.53, 36.05], [-6.53, -0.57, 35.94], [-6.49, -6.05, 35.66], [-3.56, -4.17, 35.61], [-8.31, -1.89, 35.54], [-4.82, -18.04, 35.41], [-9.91, -17.7, 35.07], [-3.0, -1.77, 34.61], [-1.92, -6.18, 34.52], [-5.77, -17.64, 34.06], [-10.86, -17.29, 33.71], [-5.22, -6.07, 33.58], [-1.36, -3.78, 33.52], [-7.05, -1.91, 33.46], [-7.01, -7.38, 33.19], [-1.42, -5.42, 33.08], [-4.8, -3.33, 33.09], [-1.1, -0.73, 32.99], [-7.08, -4.55, 32.88], [-3.99, -0.14, 32.6], [-6.35, -3.11, 32.58], [-2.67, -2.29, 32.47], [-2.97, -5.47, 32.28], [-5.32, -6.51, 31.44], [-7.84, -0.44, 31.16], [-8.4, -17.91, 31.02], [-6.46, -2.6, 31.02], [-9.81, -7.33, 30.71], [-0.71, -2.03, 30.64], [-9.95, -17.82, 30.49], [-6.83, -6.45, 30.6], [-1.31, -4.51, 30.44], [-3.24, -0.86, 30.22], [-4.95, -17.25, 30.18], [-3.16, -5.74, 30.02], [-3.91, -3.68, 29.67], [-8.96, -3.4, 29.6], [-6.01, -5.65, 29.31], [-7.68, -0.75, 28.82], [-4.97, -3.23, 28.41], [-1.3, -2.99, 28.27], [-2.27, -0.97, 28.13], [-4.59, -7.67, 27.87], [-2.31, -5.83, 27.74], [-4.03, -2.05, 27.59], [-11.18, -18.11, 27.63], [-8.3, -6.13, 28.41], [-4.82, -4.5, 27.25], [-8.31, -17.58, 28.03], [-9.5, -6.52, 27.33], [-6.17, -6.26, 27.24], [-12.47, -17.7, 26.52], [-8.88, -5.82, 25.96], [-3.71, -15.53, 49.0], [-8.34, -13.58, 47.77], [-8.31, -15.91, 47.42], [-4.48, -15.32, 47.61], [-3.99, -13.93, 46.8], [-3.44, -8.48, 46.84], [-6.12, -15.04, 47.78], [-9.75, -13.21, 46.88], [-4.05, -11.1, 46.91], [-4.29, -16.57, 46.53], [-9.89, -14.87, 46.31], [-5.69, -12.39, 46.43], [-6.64, -10.34, 46.24], [-3.15, -9.93, 46.0], [-9.09, -12.31, 45.6], [-7.56, -16.56, 45.51], [-7.65, -9.85, 45.0], [-4.13, -9.57, 44.63], [-11.42, -16.6, 44.71], [-7.37, -14.14, 44.47], [-4.8, -12.35, 44.4], [-6.75, -8.68, 44.13], [-7.4, -15.78, 43.98], [-11.01, -13.63, 44.13], [-7.34, -11.13, 43.85], [-4.64, -15.0, 43.84], [-10.17, -10.58, 43.6], [-3.93, -13.55, 43.58], [-8.81, -12.74, 43.4], [-9.04, -15.89, 43.37], [-11.49, -16.8, 42.36], [-5.34, -10.86, 42.18], [-10.27, -10.04, 42.05], [-4.01, -13.01, 42.03], [-9.54, -8.6, 41.75], [-6.91, -12.42, 41.64], [-3.22, -9.81, 41.55], [-4.44, -16.85, 41.56], [-7.46, -14.89, 41.45], [-9.58, -11.24, 41.16], [-6.65, -9.37, 41.12], [-9.25, -16.21, 41.05], [-10.06, -14.11, 40.92], [-6.54, -13.76, 40.58], [-3.94, -16.09, 40.12], [-5.01, -11.37, 40.03], [-11.01, -13.71, 39.57], [-7.49, -13.36, 39.22], [-8.31, -11.26, 39.09], [-4.45, -8.97, 39.03], [-7.98, -16.23, 38.97], [-10.1, -12.57, 38.7], [-4.51, -10.61, 38.59], [-7.89, -8.53, 38.6], [-10.65, -15.05, 38.5], [-10.17, -9.74, 38.39], [-4.93, -14.46, 38.11], [-9.44, -8.31, 38.09], [-12.22, -16.61, 37.97], [-6.06, -10.67, 37.78], [-8.4, -11.61, 36.85], [-8.71, -14.79, 36.67], [-5.03, -13.97, 36.54], [-7.38, -16.94, 36.52], [-4.3, -12.53, 36.24], [-10.27, -16.35, 36.14], [-6.58, -13.75, 36.04], [-9.95, -11.66, 36.05], [-4.37, -9.7, 35.94], [-4.34, -15.18, 35.66], [-10.02, -13.3, 35.61], [-6.16, -11.01, 35.54], [-6.97, -8.92, 35.41], [-3.45, -8.57, 35.07], [-9.46, -10.9, 34.61], [-8.37, -15.31, 34.52], [-7.92, -8.51, 34.06], [-4.4, -8.17, 33.71], [-11.67, -15.2, 33.58], [-7.81, -12.91, 33.52], [-4.89, -11.04, 33.46], [-4.85, -16.51, 33.19], [-7.88, -14.55, 33.08], [-11.25, -12.46, 33.09], [-7.56, -9.86, 32.99], [-4.93, -13.68, 32.88], [-10.45, -9.27, 32.6], [-4.2, -12.24, 32.58], [-9.13, -11.42, 32.47], [-9.43, -14.6, 32.28], [-11.89, -15.48, 31.24], [-5.61, -9.55, 31.24], [-10.62, -8.72, 31.06], [-4.31, -11.7, 31.03], [-7.72, -16.43, 30.77], [-7.24, -11.06, 30.54], [-3.58, -8.41, 30.67], [-4.93, -15.62, 30.68], [-7.62, -13.66, 30.34], [-10.06, -9.98, 30.15], [-6.91, -8.07, 30.09], [-9.5, -14.81, 29.95], [-10.17, -12.67, 29.94], [-6.69, -12.45, 29.57], [-4.87, -14.82, 29.16], [-5.11, -10.07, 29.06], [-11.2, -12.23, 28.63], [-7.52, -12.04, 28.16], [-8.53, -10.01, 28.4], [-11.16, -16.49, 28.26], [-8.31, -14.9, 27.7], [-10.21, -11.28, 27.61], [-5.06, -9.3, 27.55], [-6.25, -16.49, 26.84], [-11.13, -13.76, 27.85], [-9.64, -8.16, 27.25], [-7.88, -16.33, 27.04], [-4.07, -15.31, 27.22], [-6.72, -8.98, 27.24], [-8.67, -16.57, 25.59]], "relaxed_positions_A": [[-8.61, -12.64, 7.73], [-6.46, -7.77, 7.0], [-6.46, -9.11, 9.26], [-8.61, -10.64, 9.36], [-8.61, -6.1, 11.51], [-6.45, -7.62, 11.47], [-6.45, -9.13, 13.63], [-8.61, -10.65, 13.63], [-8.61, -12.17, 15.79], [-6.45, -7.61, 15.79], [-6.45, -9.13, 17.94], [-8.61, -10.65, 17.94], [-8.6, -12.26, 20.02], [-6.47, -7.55, 20.04], [-6.5, -9.21, 22.07], [-8.66, -10.7, 22.14], [-8.61, -12.58, 23.9], [-6.54, -7.77, 24.21], [-8.61, -6.55, 7.73], [-6.46, -1.69, 7.0], [-6.46, -3.03, 9.26], [-8.61, -4.56, 9.36], [-8.61, -0.01, 11.51], [-6.45, -1.54, 11.47], [-6.45, -3.04, 13.63], [-8.61, -4.56, 13.63], [-8.61, -6.09, 15.79], [-6.45, -1.52, 15.79], [-6.45, -3.04, 17.94], [-8.61, -4.56, 17.94], [-8.62, -5.99, 20.15], [-6.47, -1.51, 20.12], [-6.48, -2.92, 22.37], [-8.63, -4.52, 22.35], [-8.86, -6.52, 24.05], [-6.26, -1.68, 24.64], [-4.31, -12.64, 7.73], [-2.15, -7.77, 7.0], [-2.15, -9.11, 9.26], [-4.31, -10.64, 9.36], [-4.3, -6.1, 11.51], [-2.15, -7.62, 11.47], [-2.15, -9.13, 13.63], [-4.3, -10.65, 13.63], [-4.3, -12.17, 15.79], [-2.15, -7.61, 15.79], [-2.15, -9.13, 17.94], [-4.3, -10.65, 17.94], [-4.33, -12.29, 19.97], [-2.14, -7.57, 20.05], [-2.21, -9.17, 22.11], [-4.34, -10.69, 22.04], [-4.29, -12.56, 23.77], [-2.4, -7.95, 24.35], [-4.31, -6.55, 7.73], [-2.15, -1.69, 7.0], [-2.15, -3.03, 9.26], [-4.31, -4.56, 9.36], [-4.3, -0.01, 11.51], [-2.15, -1.54, 11.47], [-2.15, -3.04, 13.63], [-4.3, -4.56, 13.63], [-4.3, -6.09, 15.79], [-2.15, -1.52, 15.79], [-2.15, -3.04, 17.94], [-4.3, -4.56, 17.94], [-4.29, -6.05, 20.09], [-2.14, -1.52, 20.17], [-2.12, -2.93, 22.46], [-4.3, -4.43, 22.2], [-4.37, -6.54, 23.61], [-2.11, -1.42, 24.76], [-4.31, -0.47, 7.73], [-6.46, -13.86, 7.0], [-6.46, -15.2, 9.26], [-8.61, -16.73, 9.36], [-8.61, -12.18, 11.51], [-6.45, -13.71, 11.47], [-6.45, -15.21, 13.63], [-8.61, -16.73, 13.63], [-4.3, 0.0, 15.79], [-6.45, -13.69, 15.79], [-6.45, -15.21, 17.94], [-8.61, -16.73, 17.94], [-4.3, -0.01, 20.1], [-6.46, -13.78, 20.13], [-6.41, -15.24, 22.4], [-8.59, -16.72, 22.22], [-8.59, -18.2, 24.38], [-6.42, -13.72, 24.61], [-8.61, -0.47, 7.73], [-10.76, -13.86, 7.0], [-10.76, -15.2, 9.26], [-4.31, -16.73, 9.36], [-4.3, -12.18, 11.51], [-10.76, -13.71, 11.47], [-10.76, -15.21, 13.63], [-4.3, -16.73, 13.63], [0.0, 0.0, 15.79], [-10.76, -13.69, 15.79], [-10.76, -15.21, 17.94], [-4.3, -16.73, 17.94], [-4.31, -18.22, 20.16], [-10.77, -13.75, 20.1], [-10.77, -15.24, 22.3], [-4.27, -16.8, 22.42], [-8.4, -0.22, 24.57], [-10.78, -13.81, 24.52], [-5.85, -6.39, 48.98], [-1.88, -4.44, 47.75], [-1.84, -6.77, 47.4], [-6.62, -6.18, 47.58], [-6.13, -4.78, 46.78], [-9.88, -17.6, 46.82], [-8.27, -5.9, 47.76], [-3.29, -4.07, 46.86], [-6.19, -1.95, 46.89], [-6.43, -7.43, 46.51], [-3.43, -5.73, 46.29], [-7.83, -3.25, 46.41], [-8.79, -1.2, 46.22], [-5.29, -0.79, 45.97], [-2.63, -3.17, 45.58], [-9.7, -7.42, 45.49], [-1.19, -0.71, 44.98], [-6.27, -0.42, 44.61], [-4.96, -7.46, 44.69], [-9.52, -5.0, 44.45], [-6.95, -3.21, 44.38], [-4.59, -17.8, 44.11], [-9.54, -6.64, 43.96], [-4.54, -4.49, 44.11], [-0.87, -1.99, 43.83], [-6.78, -5.86, 43.82], [-3.7, -1.44, 43.58], [-6.08, -4.41, 43.56], [-2.35, -3.6, 43.38], [-2.58, -6.75, 43.35], [-5.03, -7.66, 42.34], [-7.49, -1.71, 42.16], [-3.81, -0.89, 42.03], [-6.16, -3.87, 42.01], [-7.38, -17.71, 41.73], [-9.05, -3.28, 41.62], [-5.36, -0.67, 41.53], [-6.58, -7.71, 41.53], [-9.61, -5.75, 41.43], [-3.12, -2.1, 41.14], [-0.19, -0.22, 41.1], [-2.78, -7.06, 41.03], [-3.6, -4.97, 40.9], [-8.69, -4.62, 40.56], [-6.08, -6.95, 40.1], [-7.15, -2.23, 40.0], [-4.55, -4.56, 39.55], [-1.03, -4.22, 39.2], [-1.84, -2.12, 39.07], [-10.9, -18.09, 39.01], [-10.13, -7.09, 38.95], [-3.63, -3.43, 38.68], [-6.66, -1.47, 38.57], [-5.73, -17.64, 38.57], [-4.19, -5.91, 38.48], [-3.71, -0.6, 38.36], [-7.07, -5.32, 38.08], [-7.28, -17.42, 38.07], [-5.76, -7.47, 37.95], [-8.21, -1.52, 37.76], [-1.94, -2.46, 36.83], [-2.25, -5.65, 36.65], [-7.17, -4.83, 36.52], [-9.52, -7.8, 36.5], [-6.44, -3.39, 36.22], [-3.81, -7.21, 36.11], [-8.73, -4.61, 36.02], [-3.49, -2.52, 36.03], [-6.52, -0.56, 35.92], [-6.48, -6.03, 35.63], [-3.55, -4.16, 35.59], [-8.3, -1.87, 35.52], [-4.81, -18.03, 35.39], [-9.9, -17.68, 35.05], [-2.99, -1.75, 34.59], [-1.91, -6.16, 34.5], [-5.77, -17.63, 34.04], [-10.85, -17.28, 33.69], [-5.21, -6.06, 33.56], [-1.35, -3.76, 33.5], [-7.04, -1.89, 33.44], [-7.0, -7.37, 33.17], [-1.42, -5.4, 33.06], [-4.79, -3.32, 33.06], [-1.1, -0.72, 32.97], [-7.07, -4.54, 32.86], [-3.99, -0.13, 32.57], [-6.34, -3.1, 32.56], [-2.67, -2.28, 32.44], [-2.96, -5.46, 32.25], [-5.32, -6.49, 31.43], [-7.83, -0.43, 31.09], [-8.37, -17.91, 30.99], [-6.44, -2.59, 31.0], [-9.81, -7.31, 30.71], [-0.69, -2.05, 30.64], [-9.93, -17.81, 30.46], [-6.83, -6.43, 30.58], [-1.31, -4.52, 30.43], [-3.21, -0.85, 30.2], [-4.93, -17.22, 30.14], [-3.16, -5.71, 29.98], [-3.9, -3.65, 29.7], [-8.94, -3.41, 29.58], [-5.99, -5.65, 29.29], [-7.66, -0.76, 28.81], [-4.96, -3.23, 28.42], [-1.26, -3.01, 28.24], [-2.24, -0.99, 27.99], [-4.6, -7.67, 27.83], [-2.28, -5.8, 27.75], [-4.06, -2.04, 27.61], [-11.16, -18.11, 27.61], [-8.28, -6.13, 28.41], [-4.76, -4.51, 27.29], [-8.29, -17.61, 28.01], [-9.48, -6.51, 27.33], [-6.17, -6.23, 27.2], [-12.46, -17.7, 26.53], [-8.86, -5.84, 25.95], [-3.7, -15.52, 48.98], [-8.33, -13.57, 47.75], [-8.3, -15.89, 47.4], [-4.47, -15.31, 47.58], [-3.98, -13.91, 46.78], [-3.43, -8.47, 46.82], [-6.12, -15.03, 47.76], [-9.74, -13.2, 46.86], [-4.04, -11.08, 46.89], [-4.28, -16.56, 46.51], [-9.89, -14.86, 46.29], [-5.68, -12.37, 46.41], [-6.63, -10.33, 46.22], [-3.14, -9.92, 45.97], [-9.08, -12.29, 45.58], [-7.55, -16.54, 45.49], [-7.64, -9.83, 44.98], [-4.12, -9.55, 44.61], [-11.41, -16.58, 44.69], [-7.36, -14.13, 44.45], [-4.8, -12.34, 44.38], [-6.74, -8.67, 44.11], [-7.39, -15.77, 43.96], [-11.0, -13.62, 44.11], [-7.33, -11.12, 43.83], [-4.63, -14.99, 43.82], [-10.16, -10.56, 43.58], [-3.93, -13.54, 43.56], [-8.81, -12.72, 43.38], [-9.03, -15.88, 43.35], [-11.48, -16.79, 42.34], [-5.34, -10.84, 42.16], [-10.26, -10.02, 42.03], [-4.01, -12.99, 42.01], [-9.53, -8.58, 41.73], [-6.9, -12.4, 41.62], [-3.21, -9.8, 41.53], [-4.43, -16.84, 41.53], [-7.46, -14.88, 41.43], [-9.57, -11.23, 41.14], [-6.64, -9.35, 41.1], [-9.24, -16.19, 41.03], [-10.05, -14.1, 40.9], [-6.53, -13.75, 40.56], [-3.93, -16.08, 40.1], [-5.0, -11.36, 40.0], [-11.01, -13.69, 39.55], [-7.48, -13.34, 39.2], [-8.3, -11.25, 39.07], [-4.44, -8.96, 39.01], [-7.98, -16.22, 38.95], [-10.09, -12.56, 38.68], [-4.51, -10.6, 38.57], [-7.88, -8.51, 38.57], [-10.64, -15.04, 38.48], [-10.16, -9.73, 38.36], [-4.92, -14.45, 38.08], [-9.43, -8.29, 38.07], [-12.21, -16.6, 37.95], [-6.05, -10.65, 37.76], [-8.39, -11.59, 36.83], [-8.7, -14.78, 36.65], [-5.02, -13.96, 36.52], [-7.37, -16.93, 36.5], [-4.29, -12.52, 36.22], [-10.27, -16.34, 36.11], [-6.57, -13.74, 36.02], [-9.95, -11.64, 36.03], [-4.37, -9.69, 35.92], [-4.33, -15.16, 35.63], [-10.01, -13.29, 35.59], [-6.15, -11.0, 35.52], [-6.96, -8.9, 35.39], [-3.45, -8.55, 35.05], [-9.45, -10.88, 34.59], [-8.37, -15.29, 34.5], [-7.92, -8.5, 34.04], [-4.39, -8.15, 33.69], [-11.66, -15.18, 33.56], [-7.81, -12.89, 33.5], [-4.89, -11.02, 33.44], [-4.85, -16.49, 33.17], [-7.87, -14.53, 33.06], [-11.24, -12.45, 33.06], [-7.55, -9.84, 32.97], [-4.92, -13.66, 32.86], [-10.44, -9.25, 32.57], [-4.19, -12.23, 32.56], [-9.12, -11.4, 32.44], [-9.42, -14.59, 32.25], [-11.88, -15.44, 31.23], [-5.61, -9.54, 31.17], [-10.6, -8.69, 31.05], [-4.31, -11.7, 31.01], [-7.72, -16.42, 30.76], [-7.25, -11.06, 30.51], [-3.56, -8.41, 30.63], [-4.93, -15.6, 30.66], [-7.6, -13.66, 30.34], [-10.01, -9.96, 30.15], [-6.92, -8.06, 30.09], [-9.49, -14.82, 29.9], [-10.17, -12.65, 29.96], [-6.71, -12.46, 29.53], [-4.86, -14.81, 29.13], [-5.1, -10.07, 29.02], [-11.23, -12.28, 28.65], [-7.57, -12.08, 28.14], [-8.59, -10.03, 28.36], [-11.13, -16.49, 28.25], [-8.26, -14.92, 27.76], [-10.3, -11.26, 27.64], [-5.1, -9.29, 27.51], [-6.23, -16.52, 26.84], [-11.07, -13.81, 27.9], [-9.67, -8.15, 27.29], [-7.87, -16.34, 27.04], [-4.05, -15.33, 27.18], [-6.75, -8.94, 27.27], [-8.67, -16.54, 25.61]], "largest_force_eV_per_A": 0.079}, "notes_on_the_results": {"warnings": ["The joined cell has rearranged, moving an atom of O in Bi₂Se₃O₁₀ by 1.4 Å, and another search could end elsewhere.", "Alone, the slab of Bi₂Se₃O₁₀ has rearranged, moving an atom of O by 1.3 Å. Its bare levels are that slab's, and the work is measured against it.", "The comparison with measurements had no search of the whole zone, and took every spin–orbit shift from r²SCAN, so it doesn't test how the edges of Bi₂Se₃O₁₀ are found here.", "Another pair of endings ties with the first, in this ranking or in the potential's alone, so its values could have come first."], "why_null": "Values of interface_dipole_eV and other_endings that aren't known to be sound are left out."}, "run_times": ["structure search with the learned potential PET-MAD and D3 (348 atoms): 2,085 s on 16 vCPUs (AMD EPYC).", "r²SCAN+rVV10 potentials and edges of a bulk crystal in our DFT code, 2 runs (2 to 30 atoms): 4 to 12 s each on 16 vCPUs (AMD EPYC).", "HSE06 band edges of a bulk crystal in our DFT code (2 atoms): 26 s on 16 vCPUs (Intel Xeon).", "HSE06 band edges of a bulk crystal in our DFT code (30 atoms): 10 s on 60 vCPUs (AMD EPYC).", "r²SCAN+rVV10 relaxation of a slab in our DFT code, 2 runs (348 atoms): 1,421 to 2,365 s each on 60 vCPUs (AMD EPYC, Intel Xeon).", "r²SCAN+rVV10 single point of a slab in our DFT code, 2 runs (348 atoms): 929 to 991 s each on 60 vCPUs (Intel Xeon).", "r²SCAN+rVV10 relaxation of a slab in our DFT code, 3 runs (108 to 240 atoms): 75 to 412 s each on 16 vCPUs (AMD EPYC).", "r²SCAN+rVV10 single point of a slab in our DFT code, 3 runs (108 to 240 atoms): 143 to 437 s each on 16 vCPUs (AMD EPYC).", "HSE06 band edges of ZnTe, at listed points and over the zone, in our DFT code (2 atoms): 11 s on 16 vCPUs (Intel Xeon).", "HSE06 band edges of Bi₂Se₃O₁₀, at listed points and over the zone, in our DFT code (30 atoms): 31 s on 16 vCPUs (Intel Xeon).", "HSE06 band edges of Bi₂Se₃O₁₀ over the zone, without and with spin–orbit coupling, each started from r²SCAN, in our DFT code (30 atoms): 659 s on 16 vCPUs (Intel Xeon)."]}